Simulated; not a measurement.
{"formula": "Ta5CuS", "space_group": "F-43m", "property": "plasma frequency and Fermi velocity", "method": {"name": "r²SCAN", "program": "The DFT code and BoltzTraP2 26.3.1", "known_error": "In our tests on 28 metals, its plasma frequencies missed the measured ones by 13% in the median and were mostly too high, most of all in the magnets Fe and FeSn, at 1.7 and 2.6 times the measured."}, "notes": ["BoltzTraP2 interpolated the bands from 56 irreducible k-points. The sums over the Fermi surface are at 300 K, without spin–orbit coupling. The plasma frequency is Drude's, unscreened. All electrons are taken to have one mean free path λ, which isn't calculated. Correlations that make electrons heavier are left out."], "structure": {"cell": {"a": 12.362}, "sites": [["Ta", "16e", 0.0812, 0.0812, 0.0812], ["Ta", "16e", 0.8615, 0.8615, 0.8615], ["Ta", "24f", 0.2849, 0, 0], ["Ta", "24g", 0.0482, 0.25, 0.25], ["Cu", "16e", 0.6473, 0.6473, 0.6473], ["S", "16e", 0.3785, 0.3785, 0.3785]], "relaxed_in": "r²SCAN", "starting_structure": "a guess, made by putting other elements into another crystal's structure, and relaxing or resizing it with learned potentials"}, "values": {"plasma_frequency_eV": 1.47, "rms_fermi_velocity_1e5_m_per_s": 2.0, "resistivity_times_mean_free_path_1e-16_ohm_m2": 47.2}, "ground_state": {"method": "r²SCAN", "program": "dft", "energy_above_hull_meV_per_atom": 18, "magnetic_order": "none"}, "notes_on_the_results": {"notes": ["On their own k-mesh, these sums have 0.35 states per eV and atom at the Fermi level."]}, "run_times": {"this_property": ["r²SCAN single point with band energies, 5 runs (28 atoms, 5×5×5 k-mesh): from 10 s (bands at 22 k-points) to 5.0 min (bands at 320 k-points) on 16 vCPUs, summing to 9.1 min.", "BoltzTraP2, band interpolation and Boltzmann transport, 3 runs (28 atoms, 9 bands): from 3 s (16 irreducible k-points) to 4 s (22 irreducible k-points) on 4 vCPUs (AMD EPYC), summing to 10 s.", "Together these used 2.4 vCPU-hours."]}}